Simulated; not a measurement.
{"material": "I-42d ZnSnAs₂(110) on Cmcm Sr₂Ta₂O₇(010)", "family": "junctions of semiconductors and insulators", "design": {"substrate": "Sr2Ta2O7", "film": "ZnSnAs2", "fit": 1}, "method": "One abrupt interface between two stoichiometric slabs in vacuum, at 0 K, with the film strained to the substrate. Indices are on the axes of each space group's standard setting. Each crystal was relaxed beforehand in r²SCAN+rVV10 in VASP. The learned potential PET-MAD ranked its faces and endings, and with D3 chose the arrangement, and but for magnetic metals and some other magnets set the film's thinning and inner displacements and each slab's far face, which DFT holds as they are. r²SCAN+rVV10 in our DFT code (PAW, 480 eV, dipole correction) relaxed up to 6 Å on each side of the interface, and the same atoms of each slab alone, for up to three pairs of endings. The values are those of the pair with the highest work of separation less the cost of its two cuts, which is the potential's less what the bare slabs gain in DFT. Band edges are those of the unstrained bulk crystals in HSE06, plus any spin–orbit shift from r²SCAN in VASP, lined up by the atoms' potentials in each slab's middle, and followed to the interface along any field there.", "check_against_measurements": {"summary": "The valence offsets were compared with published measurements on 103 pairs, whatever face was measured, and the conduction offsets on 40, many of them derived from measured gaps. They were 0.91 and 0.93 eV off (root mean square). Half of the valence offsets were within 0.38 eV, but 19 missed by over 1 eV, and the worst by 3.9 eV. Sorted afterwards, those with a face that is said to be made neutral by a partly filled plane, or with a warning of a field, did no better than predicting no change, and those with a gap of over 6 eV were about 1.2 eV off. The work and the dipole are unchecked. About a fifth of the library was added after this comparison: most of its magnets, ordered alloys and semimetals, every crystal of over 24 atoms, and those with Pr, Nd or a noble gas.", "properties": {"valence offset": {"bar": "missed, with a mean error in a change of 0.92 eV, against a bar of 0.35 and 1.76 for predicting no change", "least_change_taken_as_resolved": "0.95 eV"}, "conduction offset": {"bar": "missed, with a mean error in a change of 0.70 eV, against a bar of 0.35 and 1.42 for predicting no change", "least_change_taken_as_resolved": "0.95 eV"}}}, "known_limit": "Our DFT code often warns that a k-mesh, which is shifted off Γ, lacks the crystal's symmetry. For 107 bulk crystals with that warning, the HSE06 gaps were within 0.1 eV of VASP's. Its effect on the slabs is untested.", "warnings": ["Nothing tests how far the two crystals would react in time, or whether this interface could be grown. Other faces, endings or oxygen contents can give very different values."], "substrate": {"formula": "Sr2Ta2O7", "space_group": "Cmcm", "lattice_lengths_A": [3.955, 27.185, 5.689], "face": "(010)", "cells_in_the_ending": 1, "outer_planes_before_relaxing": "SrO₂, TaO at 1.6 Å", "on_the_relaxed_bare_face": "each element's outermost atom lies at a depth of 0.0 Å for O, 0.5 Å for Sr and 1.2 Å for Ta", "hse06_gap_eV": 4.36, "r2scan_rvv10_gap_without_spin_orbit_coupling_eV": 3.43, "spin_orbit_coupling_included": true, "bare_ionisation_energy_eV": 7.55, "bare_electron_affinity_eV": 3.19}, "film": {"formula": "ZnSnAs2", "space_group": "I-42d", "lattice_lengths_A": [5.851, 5.851, 11.709], "face": "(110)", "cells_in_the_ending": 1, "outer_planes_before_relaxing": "ZnSnAs₂, ZnSnAs₂ at 2.2 Å", "on_the_relaxed_bare_face": "each element's outermost atom lies at a depth of 0.0 Å for As, 0.8 Å for Sn and 0.8 Å for Zn", "note": "The lattice lengths are the unstrained crystal's, and the bare levels the strained film's.", "hse06_gap_eV": 0.64, "r2scan_rvv10_gap_without_spin_orbit_coupling_eV": 0.35, "spin_orbit_coupling_included": true, "bare_ionisation_energy_eV": 5.05, "bare_electron_affinity_eV": 4.41}, "fit": "1 cell of ZnSnAs₂(110) on 2 of Sr₂Ta₂O₇(010), with [1-1-1] along [10-1], in 45.0 Å² and 132 atoms; the film is strained by −2.8% and −4.4% in the plane and +2.4% along its normal", "values": {"valence_offset_eV": 3.73, "conduction_offset_eV": 0.02, "work_of_separation_J_per_m2": 0.68, "shortest_distance_across_A": 2.23, "interface_dipole_eV": 1.24, "alignment": "between types I and II, as the two conduction edges are nearly level"}, "standard_errors": {}, "definitions": {"valence_offset_eV": "The film's valence edge less the substrate's.", "conduction_offset_eV": "The film's conduction edge less the substrate's.", "work_of_separation_J_per_m2": "The energy to part the interface into two relaxed slabs, with the film still strained.", "shortest_distance_across_A": "The shortest distance between an atom of the substrate and one of the film.", "interface_dipole_eV": "How far joining raises the film's levels against the substrate's, from where a common vacuum level puts them."}, "search": ["the learned potential PET-MAD, with D3's dispersion, relaxed 32 placings, and has a work of separation of 0.69 J/m² for this one", "Sr₂Ta₂O₇ ends, before relaxing and in one cell of its face, in SrO₂, TaO at 1.6 Å", "ZnSnAs₂ ends, before relaxing and in one cell of its face, in ZnSnAs₂, ZnSnAs₂ at 2.2 Å"], "other_endings": [], "bonding": "shortest distance across 2.23 Å (Zn–O, the film's atom first); contacts within 1.17 times their covalent radii and 0.7 Å of both atoms' shortest: Sn–O 2.2 per nm² at 2.25 Å, As–Sr 4.4 per nm² at 3.08–3.12 Å", "structure": {"cell_A": [[3.955, 5.689, 0.0], [-3.955, 5.689, 0.0], [0.0, 0.0, 64.0]], "symbols": "Sr O O Ta O O O Ta Sr O O O O Sr Ta O O O Ta O O Sr Sr O O Ta O O O Ta Sr O O O O Sr Ta O O O Ta O O Sr Sr O O Ta O O O Ta Sr O O O O Sr Ta O O O Ta O O Sr Sr O O Ta O O O Ta Sr O O O O Sr Ta O O O Ta O O Sr As Zn Sn As As Zn Sn As As Zn Sn As As Zn Sn As As Zn Sn As As Zn Sn As As Zn Sn As As Zn Sn As As Zn Sn As As Zn Sn As As Zn Sn As", "substrate_atoms": 88, "positions_from_the_learned_potential_A": [[0.0, 4.26, 8.29], [1.98, 2.86, 7.78], [-1.98, 5.66, 7.79], [-1.98, 7.11, 8.9], [0.0, 1.42, 9.26], [-1.98, 8.51, 10.62], [-1.98, 5.72, 10.63], [1.98, 4.27, 11.85], [0.01, 1.42, 11.87], [0.0, 4.27, 12.06], [-1.98, 8.53, 13.34], [-1.98, 5.69, 13.34], [-0.0, 7.11, 14.62], [-0.0, 9.96, 14.8], [-1.98, 7.11, 14.84], [1.98, 2.89, 16.05], [1.98, 5.64, 16.05], [-0.0, 9.96, 17.41], [1.98, 4.27, 17.69], [1.98, 2.91, 18.96], [1.98, 5.63, 18.96], [-0.0, 7.11, 19.13], [1.98, 4.27, 21.15], [0.0, 2.78, 21.31], [0.0, 0.06, 21.31], [0.0, 1.42, 22.58], [-1.98, 7.11, 22.87], [-0.0, 8.49, 24.23], [-0.0, 5.74, 24.23], [0.0, 4.27, 25.44], [-1.98, 7.11, 25.48], [1.98, 4.27, 25.65], [0.0, 2.84, 26.94], [0.0, 0.0, 26.94], [-1.98, 7.09, 28.24], [1.98, 4.27, 28.34], [0.0, 1.4, 28.42], [-0.0, 3.04, 29.48], [-0.01, 5.79, 29.81], [1.97, 4.29, 31.02], [0.01, 4.02, 31.27], [-0.02, 8.09, 32.07], [-0.01, 10.89, 32.78], [-1.98, 6.65, 32.27], [0.0, 9.95, 8.29], [-1.98, 2.86, 7.78], [1.98, 5.66, 7.79], [1.98, 7.11, 8.9], [0.0, 7.11, 9.26], [1.97, 8.51, 10.62], [1.98, 5.72, 10.63], [-1.97, 4.27, 11.85], [0.01, 7.11, 11.87], [0.0, 9.96, 12.06], [1.98, 8.53, 13.34], [1.98, 5.69, 13.34], [-0.0, 1.42, 14.62], [-0.0, 4.27, 14.8], [1.98, 7.11, 14.84], [-1.98, 2.89, 16.05], [-1.98, 5.64, 16.05], [-0.0, 4.27, 17.41], [-1.98, 4.27, 17.69], [-1.98, 2.91, 18.96], [-1.98, 5.63, 18.96], [-0.0, 1.42, 19.13], [-1.98, 4.27, 21.15], [0.0, 8.47, 21.31], [0.0, 5.75, 21.31], [-0.0, 7.11, 22.58], [1.98, 7.11, 22.87], [-0.0, 2.8, 24.23], [-0.0, 0.05, 24.23], [0.0, 9.96, 25.44], [1.98, 7.11, 25.48], [-1.98, 4.27, 25.65], [0.0, 8.53, 26.94], [0.0, 5.69, 26.94], [1.98, 7.09, 28.25], [-1.98, 4.27, 28.35], [0.0, 7.1, 28.43], [-0.0, 8.73, 29.47], [0.02, 0.1, 29.8], [-1.97, 4.26, 31.03], [-0.0, 9.72, 31.29], [0.02, 2.42, 32.09], [0.01, 5.18, 32.84], [1.99, 6.69, 32.31], [1.91, 2.9, 56.14], [-0.05, 4.18, 55.43], [0.08, 9.87, 55.48], [-1.88, 2.88, 56.22], [0.14, 5.97, 53.86], [1.98, 7.54, 53.98], [-1.99, 7.41, 53.81], [-0.16, 0.27, 53.63], [-2.06, 3.09, 51.81], [0.01, 10.25, 51.64], [0.02, 4.6, 51.66], [2.09, 3.08, 51.57], [0.11, 0.26, 49.66], [-1.98, 7.44, 49.55], [1.99, 7.45, 49.56], [-0.09, 5.96, 49.46], [1.88, 3.12, 47.54], [0.0, 4.59, 47.44], [0.01, 10.3, 47.44], [-1.87, 3.11, 47.34], [0.11, 5.95, 45.42], [1.98, 7.44, 45.32], [-1.97, 7.45, 45.32], [-0.09, 0.27, 45.22], [-2.07, 3.12, 43.3], [0.0, 10.28, 43.21], [0.01, 4.61, 43.2], [2.08, 3.11, 43.1], [0.11, 0.26, 41.19], [-1.98, 7.44, 41.08], [1.99, 7.45, 41.09], [-0.09, 5.96, 40.98], [1.89, 3.13, 39.12], [0.01, 4.6, 38.95], [0.01, 10.31, 38.93], [-1.87, 3.12, 38.88], [0.14, 5.95, 36.94], [1.97, 7.51, 36.85], [-1.96, 7.44, 36.92], [-0.12, 0.31, 36.73], [1.84, 8.61, 34.75], [0.05, 10.17, 34.81], [-0.06, 4.32, 34.87], [-1.85, 8.69, 34.68]], "relaxed_positions_A": [[0.0, 4.26, 8.29], [1.98, 2.86, 7.78], [-1.98, 5.66, 7.79], [-1.98, 7.11, 8.9], [0.0, 1.42, 9.26], [-1.98, 8.51, 10.62], [-1.98, 5.72, 10.63], [1.98, 4.27, 11.85], [0.01, 1.42, 11.87], [0.0, 4.27, 12.06], [-1.98, 8.53, 13.34], [-1.98, 5.69, 13.34], [0.0, 7.11, 14.62], [0.0, 9.96, 14.8], [-1.98, 7.11, 14.84], [1.98, 2.89, 16.05], [1.98, 5.64, 16.05], [0.0, 9.96, 17.41], [1.98, 4.27, 17.69], [1.98, 2.91, 18.96], [1.98, 5.63, 18.96], [0.0, 7.11, 19.13], [1.98, 4.27, 21.15], [0.0, 2.78, 21.31], [0.0, 0.06, 21.31], [0.0, 1.42, 22.58], [-1.98, 7.11, 22.87], [0.0, 8.49, 24.23], [0.0, 5.74, 24.23], [0.0, 4.27, 25.44], [-1.98, 7.11, 25.48], [1.98, 4.27, 25.65], [0.0, 2.84, 26.94], [0.0, 0.0, 26.94], [-1.98, 7.09, 28.23], [1.98, 4.26, 28.37], [0.0, 1.4, 28.44], [-0.0, 3.02, 29.49], [-0.01, 5.77, 29.8], [1.97, 4.28, 31.01], [0.01, 4.03, 31.29], [-0.02, 8.09, 32.07], [-0.01, 10.89, 32.79], [-1.99, 6.67, 32.33], [0.0, 9.95, 8.29], [-1.98, 2.86, 7.78], [1.98, 5.66, 7.79], [1.98, 7.11, 8.9], [0.0, 7.11, 9.26], [1.97, 8.51, 10.62], [1.98, 5.72, 10.63], [-1.97, 4.27, 11.85], [0.01, 7.11, 11.87], [0.0, 9.96, 12.06], [1.98, 8.53, 13.34], [1.98, 5.69, 13.34], [0.0, 1.42, 14.62], [0.0, 4.27, 14.8], [1.98, 7.11, 14.84], [-1.98, 2.89, 16.05], [-1.98, 5.64, 16.05], [0.0, 4.27, 17.41], [-1.98, 4.27, 17.69], [-1.98, 2.91, 18.96], [-1.98, 5.63, 18.96], [0.0, 1.42, 19.13], [-1.98, 4.27, 21.15], [0.0, 8.47, 21.31], [0.0, 5.75, 21.31], [0.0, 7.11, 22.58], [1.98, 7.11, 22.87], [0.0, 2.8, 24.23], [0.0, 0.05, 24.23], [0.0, 9.96, 25.44], [1.98, 7.11, 25.48], [-1.98, 4.27, 25.65], [0.0, 8.53, 26.94], [0.0, 5.69, 26.94], [1.98, 7.08, 28.24], [-1.98, 4.27, 28.38], [-0.0, 7.1, 28.44], [0.0, 8.72, 29.48], [0.01, 0.08, 29.79], [-1.97, 4.26, 31.03], [-0.01, 9.73, 31.31], [0.02, 2.43, 32.09], [0.01, 5.17, 32.85], [1.99, 6.71, 32.32], [1.91, 2.91, 56.19], [-0.05, 4.18, 55.48], [0.08, 9.87, 55.52], [-1.88, 2.89, 56.27], [0.14, 5.97, 53.9], [1.98, 7.55, 54.02], [-1.99, 7.41, 53.85], [-0.16, 0.28, 53.68], [-2.06, 3.1, 51.86], [0.01, 10.26, 51.68], [0.02, 4.61, 51.7], [2.09, 3.09, 51.61], [0.11, 0.27, 49.71], [-1.98, 7.44, 49.6], [1.99, 7.45, 49.61], [-0.09, 5.97, 49.5], [1.88, 3.12, 47.59], [0.0, 4.6, 47.49], [0.01, 10.3, 47.48], [-1.87, 3.11, 47.38], [0.11, 5.96, 45.47], [1.98, 7.44, 45.36], [-1.97, 7.45, 45.37], [-0.09, 0.28, 45.27], [-2.07, 3.12, 43.35], [0.0, 10.28, 43.25], [0.01, 4.61, 43.25], [2.08, 3.11, 43.15], [0.11, 0.27, 41.23], [-1.98, 7.44, 41.13], [1.99, 7.45, 41.13], [-0.09, 5.97, 41.03], [1.88, 3.12, 39.15], [0.01, 4.62, 38.99], [0.0, 10.32, 38.99], [-1.87, 3.13, 38.93], [0.15, 5.96, 36.95], [1.98, 7.54, 36.89], [-1.95, 7.43, 36.96], [-0.12, 0.31, 36.77], [1.83, 8.6, 34.75], [0.05, 10.15, 34.89], [-0.06, 4.31, 34.93], [-1.85, 8.67, 34.71]], "largest_force_eV_per_A": 0.029}, "run_times": ["structure search with the learned potential PET-MAD and D3 (132 atoms): 495 s on 16 vCPUs (AMD EPYC).", "r²SCAN+rVV10 potentials and edges of a bulk crystal in our DFT code, 2 runs (8 to 22 atoms): 6 to 7 s each on 16 vCPUs (AMD EPYC).", "HSE06 band edges of a bulk crystal in our DFT code (22 atoms): 16 s on 60 vCPUs (Intel Xeon).", "HSE06 band edges of a bulk crystal in our DFT code (8 atoms): 9 s on 16 vCPUs (AMD EPYC).", "r²SCAN+rVV10 relaxation of a slab in our DFT code, 3 runs (44 to 132 atoms): 63 to 845 s each on 16 vCPUs (AMD EPYC, Intel Xeon).", "r²SCAN+rVV10 single point of a slab in our DFT code, 3 runs (44 to 132 atoms): 29 to 248 s each on 16 vCPUs (AMD EPYC)."]}